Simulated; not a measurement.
{"reaction": "ScCl3 + HBr → ScBrCl2 + HCl", "what": "Protolysis in the gas: the Br of HBr takes the place of Cl on Sc, and that leaves with its H.", "about": "One reaction of two uncharged molecules in the gas. The first is a precursor for atomic layer or chemical vapour deposition, a fragment of one or the product of its earlier exchanges, and the other a co-reactant, etchant, by-product or radical that it may meet. Such reactions run where doses overlap, and are only analogues of those on a surface. The reaction was listed by rule, so the same pair may react faster in another way, and its molecules may never have been made. Each is taken as a monomer, though some, such as BH3 and many of Al's, dimerise. Formulas show which atoms are joined, and no multiple bonds.", "method": {"program": "PySCF 2.15.1, in Gaussian basis sets with density fitting. Elements beyond Kr have scalar-relativistic core potentials, and lighter ones no relativity.", "search": "The learned potential OrbMol-v2 searched each molecule's shapes, conformers and spins. It sought the path from random guesses with the bonds half made, and by drawing the free molecules together, and followed each saddle down on both sides. Isomers of one complex are taken to interconvert freely.", "structures": "The lowest few forms of each molecule and the lowest path's saddles were relaxed in ωB97X-D3(BJ), in def2-TZVP with def2-SVP on C and H. So were that path's intermediates, and the reactants' complex and the deepest one where the potential binds them by over 34 kJ/mol, in one whole spin. That functional also gave the harmonic vibrations (by finite differences), the dipoles, the Mayer bond orders and the Hirshfeld charges, whose free atoms are spherical, spin-restricted Hartree–Fock ones.", "energies": "Single points on those structures in def2-TZVPD, with no counterpoise correction. ωB97M-V is the main method, and each molecule has the spin that is lowest in it. Open shells are unrestricted, and so is a singlet saddle, pair's complex or molecule with a partly filled d shell, where ωB97X-D3(BJ) finds that lower. Those states were tested for stability only in that functional, from which the others start. The d⁰ molecules of Cr, Ru and Os were tested too, unless a doubt says otherwise, but are taken as open shells only where all four functionals prefer that by 8 kJ/mol or more, since exact exchange favours it. Other singlet molecules are restricted and untested. r²SCAN has no exact exchange, and usually puts barriers too low. Spin–orbit coupling is left out, but for the levels of free O, OH and halogen atoms, which are from separate first-order PBE0 runs in our DFT code.", "CCSD(T)": "On restricted Hartree–Fock orbitals with a frozen core, in def2-TZVPP, plus MP2's change on going to def2-QZVPP. It isn't extrapolated to a complete basis. Transition metals' outer s and p shells, and the d shells of Ga to Br and In to I, are correlated in these valence bases with no counterpoise correction, which overbinds their saddles and complexes (by up to 26 kJ/mol, or 39%, in a few tests in MP2).", "thermal_terms": "Ideal gases at 1 bar, of rigid rotors with unscaled harmonic vibrations, each in one conformer. The entropy of modes under about 100 cm⁻¹ is damped by Grimme's formula. All the methods share these terms.", "rates": "Transition-state theory from the free reactants over each saddle, with Eckart's tunnelling. That is in series with their meeting, as hard spheres 5 Å across, and with the products' parting, by detailed balance with such a meeting (or for a single product, with its falling apart at kT/h). They're forward rates, in the limit of high pressure, with any complex in a steady state. An error of 10 kJ/mol changes one eightfold at 300 °C. The shared entropies' error can be tenfold too, and isn't in the spread."}, "known_errors": ["Against measurements on small molecules, ωB97M-V missed three of our five marks. Its reaction enthalpies are off by 7 kJ/mol on average (8%) in 27 cases with no transition metal, which passed, and by 20 (24%) in 14 with one, which missed. Its 16 rates of abstraction are off threefold on average, which passed. Its 12 other rates are off twentyfold, and their changes between like cases by 106%, which missed. The worst are its only two of transition metals: Ti(NMe2)4 with NH3 is ten million times too slow, for no known reason, and Fe(CO)4 with H2, which changes spin, 20,000 times too fast. Its 20 activation energies are off by 7 kJ/mol (42%), which missed. In that order CCSD(T), which lacks that Ti case, is off by 6%, 16%, elevenfold, eightfold and 21%. Four more cases have no calculated rate. Nearly all the rates are of silanes and germanes, and none is of Mo, W, Ru, Rh or Ir, nor of an exchange between centres, a silylation, an addition to an oxo or a transfer of O.", "In 47 random cases with a rate, most of them small, a separate search from other random starts gave one over ten times higher in 1 (2%), by 300,000 times, and over ten times lower in 2.", "DFT refines only the potential's lowest saddle for a stage, unless that fails. "], "molecules": {"ScCl3": {"spin": "singlet", "reacting_bonds": ["Sc–Cl 2.27 Å, order 1.09"], "charges_e": ["Sc +0.70"], "dipole_D": 0.01, "symmetry_number": 6}, "HBr": {"spin": "singlet", "reacting_bonds": ["H–Br 1.42 Å, order 0.99"], "dipole_D": 0.95, "symmetry_number": 1}, "ScBrCl2": {"spin": "singlet", "reacting_bonds": ["Sc–Br 2.42 Å, order 1.09"], "charges_e": ["Sc +0.66"], "dipole_D": 0.04, "symmetry_number": 2}, "HCl": {"spin": "singlet", "reacting_bonds": ["H–Cl 1.28 Å, order 0.99"], "dipole_D": 1.26, "symmetry_number": 1}}, "reaction_enthalpy_at_298_K_kJ_mol": {"ωB97M-V": 0.0, "PW6B95-D3(BJ)": -1.2, "PBE0-D3(BJ)": -1.7, "r²SCAN-D4": -0.4, "CCSD(T)": -2.5, "range": "2.5 kJ/mol, of values near zero", "signs": "too near zero to tell"}, "of_which_zero_point_kJ_mol": 1.0, "reaction_entropy_at_298_K_J_mol_K": 6.9, "ωB97M-V_reaction_free_energy_at_1_bar_kJ_mol": {"100 °C": -2.5, "200 °C": -3.1, "300 °C": -3.6, "400 °C": -4.2}, "paths": [{"whole_spin": "singlet", "tries": 64, "path": "The lowest found. A lower one may exist.", "stages": [{"no_barrier": "On the potential the free reactants can fall together into the products' complex with no barrier. ωB97X-D3(BJ) single points at 20 places on that approach, from +0 to -83 kJ/mol over those molecules in their lowest spins, show none over 4 kJ/mol, though one between two of them wouldn't show, and that functional and basis tend to bind more than ωB97M-V does."}], "lowest_complexes_found": [{"what": "the products' complex", "enthalpy_over_the_free_reactants_at_298_K_kJ_mol": {"ωB97M-V": -58.1, "PW6B95-D3(BJ)": -57.5, "PBE0-D3(BJ)": -60.9, "r²SCAN-D4": -60.7, "range": "3.4 kJ/mol, 6% of their mean size", "signs": "agree"}, "entropy_at_298_K_J_mol_K": -118.1, "parting": ["Sc–Cl 2.63 Å, order 0.38", "H–Br 2.74 Å, order 0.03"], "forming": ["Sc–Br 2.46 Å, order 0.98", "H–Cl 1.30 Å, order 0.91"], "charge_on_the_first_reactants_atoms_e": 0.07}, {"what": "the reactants' complex", "enthalpy_over_the_free_reactants_at_298_K_kJ_mol": {"ωB97M-V": -55.4, "PW6B95-D3(BJ)": -54.5, "PBE0-D3(BJ)": -56.6, "r²SCAN-D4": -56.9, "range": "2.4 kJ/mol, 4% of their mean size", "signs": "agree"}, "entropy_at_298_K_J_mol_K": -113.7, "parting": ["Sc–Cl 2.30 Å, order 1.01", "H–Br 1.43 Å, order 0.94"], "forming": ["Sc–Br 2.77 Å, order 0.37", "H–Cl 2.91 Å, order 0.00"], "charge_on_the_first_reactants_atoms_e": -0.31}]}], "rates": {"no_saddle": "The methods enter only by the reaction's free energy, so their agreement says nothing of the rate's error.", "°C": [100, 200, 300, 400], "log10_rate_constant_cm3_per_molecule_and_s": {"ωB97M-V": [-9.6, -9.6, -9.6, -9.5], "PW6B95-D3(BJ)": [-9.6, -9.6, -9.5, -9.5], "PBE0-D3(BJ)": [-9.6, -9.6, -9.5, -9.5], "r²SCAN-D4": [-9.6, -9.6, -9.5, -9.5], "CCSD(T)": [-9.6, -9.5, -9.5, -9.5], "range": [0.0, 0.1, 0.1, 0.0]}, "ωB97M-V_log10_chance_per_collision": [-0.1, -0.1, -0.1, -0.1], "ωB97M-V_limited_at_300_°C_by": "the reactants' meeting, so this is only a ceiling, and the need to line up can make the real rate far lower"}, "run_times": ["search over shapes, conformers and spins, with the learned potential OrbMol-v2, 4 runs (2 to 4 atoms): 10 to 14 s each on 4 vCPUs (AMD EPYC).", "ωB97X-D3(BJ) relaxations and vibrations, and single points in four functionals, in PySCF, 2 runs (4 atoms): 77 to 137 s each on 8 vCPUs (AMD EPYC, Intel Xeon).", "ωB97X-D3(BJ) relaxations and vibrations, and single points in four functionals, in PySCF, 2 runs (2 atoms): 8 to 10 s each on 4 vCPUs (AMD EPYC).", "search for a reaction's path, with the learned potential OrbMol-v2 (6 atoms): 102 s on 16 vCPUs (AMD EPYC).", "ωB97X-D3(BJ) single points along a path, in PySCF (6 atoms): 183 s on 8 vCPUs (AMD EPYC).", "ωB97X-D3(BJ) relaxation of a complex, its vibrations, and single points in four functionals, in PySCF, 2 runs (6 atoms): 252 to 382 s each on 8 vCPUs (AMD EPYC, Intel Xeon).", "CCSD(T) in a triple-zeta basis, and MP2 in that and a quadruple-zeta one, in PySCF, 2 runs (4 atoms): 182 to 298 s each on 8 vCPUs (AMD EPYC, Intel Xeon).", "CCSD(T) in a triple-zeta basis, and MP2 in that and a quadruple-zeta one, in PySCF, 2 runs (2 atoms): 4 to 6 s each on 4 vCPUs (AMD EPYC)."]}